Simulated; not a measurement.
{"formula": "Ra2PoF2", "space_group": "I4/mmm", "property": "band gap", "method": {"name": "HSE06, without phonons or spin–orbit coupling, but for the values that name the coupling", "program": "dft", "known_error": "We have no test against measurement on compounds of Po or At, and in our tests on 56 of Tl, Pb or Bi, HSE06 without spin–orbit coupling missed the measured gap by 0.5 eV on average, and was usually too wide."}, "notes": ["The change that spin–orbit coupling makes to the gap is from HSE06 made self-consistent with it.", "In our tests on 16 gaps under 4 eV, HSE06 with the coupling was 0.2 eV narrower than measured on average, and it can be 1 eV narrower in an ionic crystal.", "The remaining notes are on the crystal's structure and ground state.", "Nearly all the compounds of Po and Ra from which the hull is built are copies of like elements' compounds, so a missing competing phase is likelier than usual."], "structure": {"cell": {"a": 4.546, "c": 14.313}, "sites": [["Ra", "4e", 0, 0, 0.3552], ["Po", "2a", 0, 0, 0], ["F", "4d", 0, 0.5, 0.25]], "relaxed_in": "r²SCAN+rVV10", "starting_structure": "a guess, made by putting other elements into another crystal's structure, with its cell estimated from like compounds, by learned potentials and a fit to DFT's volumes"}, "values": {"band_gap_eV": 2.6, "gap_type": "direct", "valence_top_at": "Γ", "conduction_bottom_at": "Γ", "least_direct_gap_eV": 2.6, "band_gap_with_spin_orbit_eV": 1.83, "least_direct_gap_with_spin_orbit_eV": 1.83}, "ground_state": {"method": "r²SCAN+rVV10", "program": "dft", "energy_above_hull_meV_per_atom": 0, "band_gap_eV": 2.37, "band_gap_with_spin_orbit_eV": 1.68, "magnetic_order": "none"}, "run_times": {"this_property": ["HSE06 single point with band energies (5 atoms, 75 k-points, bands at 2 k-points): 26 s on 16 vCPUs (Intel Xeon).", "HSE06 single point (5 atoms, 32 k-points): 9 s on 16 vCPUs (Intel Xeon).", "HSE06+SOC single point (5 atoms, 32 k-points): 3.1 min on 16 vCPUs (Intel Xeon).", "Together these used 60 vCPU-minutes."]}}